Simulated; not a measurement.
{"property": "nucleation of a metal on a surface: a small cluster, flat against heaped", "metal": "Au", "atoms": 4, "substrate": "Ta(110)", "series": ["Au clusters on Ta(110), by the number of atoms", "Clusters of 4 atoms on Ta(110), by the metal", "Clusters of 4 Au atoms, by the substrate"], "slab": "The slab was cut from the bulk crystal, and its lowest 48 atoms are held. Its cell has 96 atoms.", "method": "Plane-wave PAW DFT, with a dipole correction, a 3×3 k-mesh and 0.15 eV of Gaussian smearing, from which the energies are extrapolated to none. r²SCAN+rVV10 (cutoff 450 eV) chose the structures. RPBE (420 eV) and PBEsol (420 eV) relaxed those again wherever they give a value, with no wider search. Each of these has its own lattice constant. In the DFT code each final energy had a search for lower electronic states with collinear spins, which doesn't try every magnetic order. There is no spin–orbit, zero-point or thermal term, and no vibrations were calculated. The free atom is in each method's lowest state, which needn't be the real atom's.", "search": "The learned potentials PET-MAD-S v1.6.0 and PET-OMat-S v1.0.0 (with D3) relaxed 200 random, grown and altered starts, and any that split or came within 4.3 Å of its periodic image was dropped. r²SCAN+rVV10 at 450 eV on a 2×2 k-mesh shifted off Γ began to relax 17 of their low structures, and went on with 6, of which 2 had the full settings. A potential also chose some of the relaxations' steps, but every structure here ends on DFT's own forces (at most 0.06 eV/Å, or 0.08 in the other relaxed methods).", "definitions": "A cluster is heaped if an atom sits on top of others, or stands over 1.2 Å above one and clearly further from the slab, so an upright one counts. Any other is called flat, and can be tilted, puckered or even three-dimensional. Either may be a saddle. One under which a bond of the slab has parted counts apart, as reacted. Reactions, alloying and defects weren't searched for. But for their difference, the energies are of the lower of flat and heaped, and a positive binding is a gain.", "known_errors": "This method missed our own marks against measurements. In r²SCAN+rVV10, dimers' binding on metals had a median error of 47% (0.09 eV; always guessing the measured median gives 34%), too strong in 6 of 14, with the right sign in 10 of 11 changes over 0.1 eV. Lone atoms' binding, nearly all on metals, had a median error of 26% (0.53 eV; always guessing the measured median gives 15%), too strong in 21 of 26, with the right sign in 48 of 62 changes over 0.1 eV. Whether the flat cluster of six is the lower gave the observed wetting in 50 of 59 pairs, and wrongly said 'wets' in 9 and 'does not wet' in 0, while guessing that metals alone are wetted gets 50. No nitride, silica or passivated face was among these. A search of twice the effort from another seed, on 25 random pairs of this sort, ended over 0.1 eV lower for 8 of 129 structures and as much higher for 1 (by at most 1.2 eV, or 11% of that one's binding against free atoms). It found 6 forms that the first hadn't, and missed 3. With a denser mesh (and a metal one layer thicker) or a wider sheet, the binding per atom of 12 clusters of four against free atoms moved by at most 0.09 eV (2%). Heaped less flat moved by at most 0.11 eV (10% of its mean size), but for one case whose new search missed the lowest heap, by 2.0 eV.", "energies_eV": {"heaped less flat, for the whole cluster (positive if flat is lower)": {"r²SCAN+rVV10": 1.63, "RPBE": 1.35, "PBEsol": 1.53}, "binding per atom, against lone adatoms": {"r²SCAN+rVV10": -0.02, "RPBE": -0.09, "PBEsol": 0.01}, "binding of the last atom, against a lone adatom": {"r²SCAN+rVV10": 0.0, "RPBE": -0.1, "PBEsol": 0.05}, "energy per atom over the bulk metal": {"r²SCAN+rVV10": -0.92, "RPBE": -1.13, "PBEsol": -0.86}, "binding per atom, against free atoms": {"r²SCAN+rVV10": 4.74, "RPBE": 3.59, "PBEsol": 4.59}, "binding against two clusters, of 2 and 2 atoms": {"r²SCAN+rVV10": 0.05, "RPBE": -0.09, "PBEsol": 0.12}}, "agreement_on_the_sign": {"heaped less flat, for the whole cluster (positive if flat is lower)": "all 3 methods agree", "binding per atom, against lone adatoms": "too close to tell, as a value is within 0.04 eV of zero"}, "structures_in_r²SCAN+rVV10": {"surface_cell_ang": [[11.41, -8.07], [7.61, 10.76]], "flat": {"shape": "a line", "raised_atoms": 0, "distances_between_neighbours_ang": [2.87, 2.93, 2.93], "each_atom's_nearest_in_the_slab_ang": ["Ta 2.68, Ta 2.68, Ta 2.97, Ta 3.06", "Ta 2.70, Ta 2.71, Ta 3.04, Ta 3.06", "Ta 2.68, Ta 2.68, Ta 2.97, Ta 3.06", "Ta 2.70, Ta 2.71, Ta 3.04, Ta 3.06"], "heights_over_the_clean_slab's_highest_atom_but_H_ang": [2.03, 2.09, 2.03, 2.09], "largest_move_of_a_slab_atom_but_H_ang": 0.18, "bader_charge_e": -2.71, "atoms'_Hirshfeld_moments_muB": [0.0, 0.0, 0.0, 0.0], "moment_of_the_cell_muB": 0.0, "work_function_eV": 4.62, "binding_within_the_cluster_lifted_off_and_frozen_eV": 4.47, "binding_of_that_frozen_cluster_to_the_slab_eV": 14.5, "distance_to_its_periodic_image_ang": 8.5, "atoms_from_its_middle_ang": ["Au 4.36 -0.01 -0.03", "Au -1.44 0.01 0.03", "Au -4.36 0.01 -0.03", "Au 1.44 -0.01 0.03"], "nearest_slab_atoms_ang": ["Ta 5.35 1.44 -2.05", "Ta -5.35 -1.44 -2.05", "Ta -3.22 1.44 -2.00", "Ta 3.22 -1.44 -2.00", "Ta 0.33 -1.43 -1.99", "Ta -0.33 1.43 -1.99", "Ta 2.52 1.42 -2.00", "Ta -2.52 -1.42 -2.00", "Ta 6.15 -1.33 -2.00", "Ta -6.15 1.33 -2.00"]}, "heaped": {"shape": "three-dimensional", "raised_atoms": 1, "distances_between_neighbours_ang": [2.71, 2.73, 2.73, 3.3, 3.3, 3.43], "each_atom's_nearest_in_the_slab_ang": ["Ta 2.69, Ta 2.69, Ta 2.89", "Ta 4.00", "Ta 2.70, Ta 2.70, Ta 2.89", "Ta 2.69, Ta 2.69, Ta 2.89"], "heights_over_the_clean_slab's_highest_atom_but_H_ang": [2.09, 4.0, 2.08, 2.09], "largest_move_of_a_slab_atom_but_H_ang": 0.12, "bader_charge_e": -2.25, "atoms'_Hirshfeld_moments_muB": [0.0, 0.0, 0.0, 0.0], "moment_of_the_cell_muB": 0.0, "work_function_eV": 4.83, "binding_within_the_cluster_lifted_off_and_frozen_eV": 5.06, "binding_of_that_frozen_cluster_to_the_slab_eV": 12.27, "distance_to_its_periodic_image_ang": 9.7, "atoms_from_its_middle_ang": ["Au 1.76 0.86 -0.47", "Au 0.01 -0.01 1.44", "Au -1.54 1.09 -0.49", "Au -0.23 -1.94 -0.47"], "nearest_slab_atoms_ang": ["Ta 0.51 -0.36 -2.52", "Ta -1.40 -3.17 -2.56", "Ta 2.52 2.38 -2.56", "Ta -0.35 2.40 -2.52", "Ta -2.37 -0.47 -2.52", "Ta -3.23 2.28 -2.50", "Ta 3.39 -0.37 -2.51", "Ta 1.48 -3.07 -2.51"]}}, "lone_adatom": {"binding_against_the_free_atom_eV": {"r²SCAN+rVV10": 4.76, "RPBE": 3.68, "PBEsol": 4.58}, "in_r²SCAN+rVV10": {"each_atom's_nearest_in_the_slab_ang": ["Ta 2.67, Ta 2.67, Ta 3.01, Ta 3.03"], "heights_over_the_clean_slab's_highest_atom_but_H_ang": [2.02], "largest_move_of_a_slab_atom_but_H_ang": 0.12, "bader_charge_e": -0.73, "atoms'_Hirshfeld_moments_muB": [0.0], "moment_of_the_cell_muB": 0.0, "work_function_eV": 4.85}}, "free_atom's_unpaired_electrons": {"r²SCAN+rVV10": 1.0, "RPBE": 1.0, "PBEsol": 1.0}, "bulk_metal_cohesive_energy_eV": {"r²SCAN+rVV10": 3.82, "RPBE": 2.46, "PBEsol": 3.73}, "clean_slab_in_r²SCAN+rVV10": {"work_function_eV": 4.99}, "other_runs": "Those of the lone adatom, the clean slab and the other references are in this pair's record of two atoms, and each smaller cluster's in its own.", "run_times": ["search for a cluster's structures on the learned potential PET-MAD-S v1.6.0 (100 atoms): 325 s on 8 vCPUs (AMD EPYC).", "search for a cluster's structures on the learned potential PET-OMat-S v1.0.0 (100 atoms): 272 s on 8 vCPUs (AMD EPYC).", "r²SCAN+rVV10 points of a first look at a cluster (first steps chosen on PET-MAD-S v1.6.0, corrected to them), in the DFT code, 7 runs (100 atoms): 304 to 541 s each on 8 vCPUs (AMD EPYC, Intel Xeon).", "r²SCAN+rVV10 points of a first look at a cluster (first steps chosen on PET-OMat-S v1.0.0, corrected to them), in the DFT code, 10 runs (100 atoms): 343 to 1,016 s each on 8 vCPUs (AMD EPYC, Intel Xeon).", "r²SCAN+rVV10 points that relax a cluster (first steps chosen on PET-MAD-S v1.6.0, corrected to them), in the DFT code, 3 runs (100 atoms): 252 to 1,522 s each on 8 vCPUs (AMD EPYC, Intel Xeon).", "r²SCAN+rVV10 points that relax a cluster, with the search for lower states (first steps chosen on PET-OMat-S v1.0.0, corrected to them), in the DFT code (100 atoms): 861 s on 32 vCPUs (AMD EPYC).", "r²SCAN+rVV10 points that relax a cluster, with the search for lower states (first steps chosen on PET-MAD-S v1.6.0, corrected to them), in the DFT code (100 atoms): 899 s on 32 vCPUs (AMD EPYC).", "RPBE points that relax a cluster, with the search for lower states (first steps chosen on PET-OMat-S v1.0.0, corrected to them), in the DFT code (100 atoms): 866 s on 32 vCPUs (Intel Xeon).", "PBEsol points that relax a cluster, with the search for lower states (first steps chosen on PET-OMat-S v1.0.0, corrected to them), in the DFT code (100 atoms): 277 s on 32 vCPUs (AMD EPYC).", "r²SCAN+rVV10 single points of a cluster lifted off its slab, with the search for lower states, in the DFT code, 2 runs (4 atoms): 45 to 54 s each on 8 vCPUs (AMD EPYC).", "RPBE points that relax a cluster, with the search for lower states (first steps chosen on PET-MAD-S v1.6.0, corrected to them), in the DFT code (100 atoms): 523 s on 32 vCPUs (AMD EPYC).", "PBEsol points that relax a cluster, with the search for lower states (first steps chosen on PET-MAD-S v1.6.0, corrected to them), in the DFT code (100 atoms): 394 s on 32 vCPUs (AMD EPYC)."]}